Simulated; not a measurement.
{"property": "nucleation of a metal on a surface: a small cluster, flat against heaped", "metal": "Mo", "atoms": 6, "substrate": "bare RuAl(110)", "series": ["Mo clusters on bare RuAl(110), by the number of atoms", "Clusters of 6 atoms on bare RuAl(110), by the metal", "Clusters of 6 Mo atoms, by the substrate"], "slab": "The slab was cut from the bulk crystal, with 4 atomic layers. The lowest 2 are held at the bulk's places. Its cell has 64 atoms. In r²SCAN+rVV10 this slab is slightly lower with weak magnetic moments, which may be an artefact of the functional.", "method": "Plane-wave PAW DFT, with a dipole correction, a 3×3 k-mesh and 0.15 eV of Gaussian smearing, from which the energies are extrapolated to none. PBEsol (cutoff 420 eV) chose the structures. r²SCAN+rVV10 (450 eV) and RPBE (420 eV) relaxed those again wherever they give a value, with no wider search. All are on r²SCAN+rVV10's lattice. In the DFT code each final energy had a search for lower electronic states with collinear spins, which doesn't try every magnetic order. There is no spin–orbit, zero-point or thermal term, and no vibrations were calculated. The free atom is in each method's lowest state, which needn't be the real atom's.", "search": "The learned potentials PET-MAD-S v1.6.0 and PET-OMat-S v1.0.0 (with D3) and a third one relaxed 510 random, grown and altered starts, and any that split or came within 4.3 Å of its periodic image was dropped. PBEsol at 420 eV on a 2×2 k-mesh shifted off Γ began to relax 21 of their low structures, and went on with 5, of which 3 had the full settings. A potential also chose some of the relaxations' steps, but every structure here ends on DFT's own forces (at most 0.06 eV/Å, or 0.08 in the other relaxed methods).", "definitions": "A cluster is heaped if an atom sits on top of others, or stands over 1.2 Å above one and clearly further from the slab, so an upright one counts. Any other is called flat, and can be tilted, puckered or even three-dimensional. Either may be a saddle. One under which a bond of the slab has parted counts apart, as reacted. Reactions, alloying and defects weren't searched for. But for their difference, the energies are of the lower of flat and heaped, and a positive binding is a gain.", "known_errors": "This method missed our own marks against measurements. In r²SCAN+rVV10, dimers' binding on metals had a median error of 47% (0.09 eV; always guessing the measured median gives 34%), too strong in 6 of 14, with the right sign in 10 of 11 changes over 0.1 eV. Lone atoms' binding, nearly all on metals, had a median error of 26% (0.53 eV; always guessing the measured median gives 15%), too strong in 21 of 26, with the right sign in 48 of 62 changes over 0.1 eV. Whether the flat cluster of six is the lower gave the observed wetting in 50 of 59 pairs, and wrongly said 'wets' in 9 and 'does not wet' in 0, while guessing that metals alone are wetted gets 50. No nitride, silica or passivated face was among these. A search of twice the effort from another seed, on 25 random pairs of this sort, ended over 0.1 eV lower for 8 of 129 structures and as much higher for 1 (by at most 1.2 eV, or 11% of that one's binding against free atoms). It found 6 forms that the first hadn't, and missed 3. With a denser mesh (and a metal one layer thicker) or a wider sheet, the binding per atom of 12 clusters of four against free atoms moved by at most 0.09 eV (2%). Heaped less flat moved by at most 0.11 eV (10% of its mean size), but for one case whose new search missed the lowest heap, by 2.0 eV.", "doubts": ["Some of these results are doubtful; see the notes after them."], "energies_eV": {"heaped less flat, for the whole cluster (positive if flat is lower)": {"PBEsol": 0.65, "r²SCAN+rVV10": 0.76, "RPBE": 0.46}, "binding per atom, against lone adatoms": {"PBEsol": 0.39, "r²SCAN+rVV10": 0.42, "RPBE": 0.44}, "binding of the last atom, against a lone adatom": {"PBEsol": 0.56, "r²SCAN+rVV10": 0.55, "RPBE": 0.44}, "energy per atom over the bulk metal": {"PBEsol": 1.04, "r²SCAN+rVV10": 1.05, "RPBE": 0.97}, "binding per atom, against free atoms": {"PBEsol": 6.08, "r²SCAN+rVV10": 4.94, "RPBE": 4.68}, "binding against two clusters, of 4 and 2 atoms": {"PBEsol": 1.42, "r²SCAN+rVV10": 1.1, "RPBE": 1.06}, "binding against two clusters, of 3 and 3 atoms": {"PBEsol": 1.22, "r²SCAN+rVV10": 1.17, "RPBE": 0.95}}, "agreement_on_the_sign": {"heaped less flat, for the whole cluster (positive if flat is lower)": "all 3 methods agree", "binding per atom, against lone adatoms": "all 3 methods agree"}, "structures_in_PBEsol": {"surface_cell_ang": [[11.91, 0.0], [-5.95, 8.42]], "flat": {"shape": "planar", "raised_atoms": 0, "distances_between_neighbours_ang": [2.31, 2.31, 2.37, 2.37, 2.62, 2.62, 3.01, 3.06, 3.06], "each_atom's_nearest_in_the_slab_ang": ["Al 2.71, Al 2.72, Ru 2.92, Ru 3.04", "Ru 2.39, Ru 2.43, Al 2.70", "Ru 2.62, Ru 2.62, Al 2.97", "Ru 2.36, Ru 2.36", "Al 2.71, Al 2.72, Ru 2.92, Ru 3.04", "Ru 2.39, Ru 2.43, Al 2.70"], "heights_over_the_clean_slab's_highest_atom_but_H_ang": [2.17, 1.89, 2.16, 1.88, 2.17, 1.89], "largest_move_of_a_slab_atom_but_H_ang": 0.12, "bader_charge_e": -0.14, "atoms'_Hirshfeld_moments_muB": [0.0, 0.0, 0.0, 0.0, 0.0, 0.0], "moment_of_the_cell_muB": 0.0, "work_function_eV": 3.91, "binding_within_the_cluster_lifted_off_and_frozen_eV": 16.07, "binding_of_that_frozen_cluster_to_the_slab_eV": 20.42, "distance_to_its_periodic_image_ang": 5.4, "atoms_from_its_middle_ang": ["Mo -1.50 -0.52 0.14", "Mo -3.04 1.19 -0.14", "Mo 0.00 1.31 0.14", "Mo 0.00 -2.64 -0.15", "Mo 1.50 -0.52 0.14", "Mo 3.04 1.19 -0.14"], "nearest_slab_atoms_ang": ["Ru 1.52 -2.73 -1.95", "Ru -1.52 -2.73 -1.95", "Ru -4.51 1.43 -2.00", "Ru 4.51 1.43 -2.00", "Ru 1.50 1.47 -2.00", "Ru -1.50 1.47 -2.00", "Al 3.08 -0.71 -2.06", "Al -3.08 -0.71 -2.06", "Al 0.00 -0.61 -2.12", "Al 0.00 -4.88 -1.96", "Al -3.00 3.57 -1.96", "Al 3.00 3.57 -1.96", "Al 0.00 3.56 -2.02"]}, "heaped": {"shape": "three-dimensional", "raised_atoms": 1, "distances_between_neighbours_ang": [2.34, 2.34, 2.42, 2.42, 2.6, 2.64, 2.64, 2.78, 2.87, 2.87], "each_atom's_nearest_in_the_slab_ang": ["Ru 2.45, Ru 2.48", "Al 3.59", "Ru 2.45, Ru 2.48", "Ru 2.53, Ru 2.54, Al 2.55", "Ru 2.53, Ru 2.54, Al 2.55", "Al 2.60, Al 2.82, Ru 2.99"], "heights_over_the_clean_slab's_highest_atom_but_H_ang": [2.0, 3.28, 2.0, 1.94, 1.94, 2.19], "largest_move_of_a_slab_atom_but_H_ang": 0.26, "bader_charge_e": 0.2, "atoms'_Hirshfeld_moments_muB": [0.0, 0.0, 0.0, 0.0, 0.0, 0.0], "moment_of_the_cell_muB": 0.0, "work_function_eV": 3.76, "binding_within_the_cluster_lifted_off_and_frozen_eV": 18.04, "binding_of_that_frozen_cluster_to_the_slab_eV": 17.79, "distance_to_its_periodic_image_ang": 6.1, "atoms_from_its_middle_ang": ["Mo 0.93 1.94 -0.23", "Mo -0.33 0.00 1.05", "Mo 0.93 -1.94 -0.22", "Mo -1.87 1.30 -0.28", "Mo -1.87 -1.30 -0.28", "Mo 2.22 0.00 -0.03"], "nearest_slab_atoms_ang": ["Ru -0.48 -2.14 -2.22", "Ru -0.48 2.14 -2.22", "Ru 2.50 2.11 -2.14", "Ru 2.50 -2.11 -2.14", "Ru -3.40 -2.10 -2.15", "Ru -3.40 2.10 -2.15", "Al -1.97 0.00 -2.48", "Al 0.95 0.00 -2.30", "Al 4.00 0.00 -2.22", "Al 1.03 4.27 -2.18", "Al 1.03 -4.27 -2.18"]}}, "lone_adatom": {"binding_against_the_free_atom_eV": {"PBEsol": 5.69, "r²SCAN+rVV10": 4.52, "RPBE": 4.25}, "in_PBEsol": {"each_atom's_nearest_in_the_slab_ang": ["Ru 2.26, Ru 2.26"], "heights_over_the_clean_slab's_highest_atom_but_H_ang": [1.61], "largest_move_of_a_slab_atom_but_H_ang": 0.13, "bader_charge_e": -0.16, "atoms'_Hirshfeld_moments_muB": [0.0], "moment_of_the_cell_muB": 0.0, "work_function_eV": 4.24}}, "free_atom's_unpaired_electrons": {"PBEsol": 6.0, "r²SCAN+rVV10": 6.0, "RPBE": 6.0}, "bulk_metal_cohesive_energy_eV": {"PBEsol": 7.12, "r²SCAN+rVV10": 5.99, "RPBE": 5.65}, "clean_slab_in_PBEsol": {"work_function_eV": 4.78}, "other_runs": "Those of the lone adatom, the clean slab and the other references are in this pair's record of two atoms, and each smaller cluster's in its own.", "notes_on_the_results": {"doubts": ["The program questioned the state or energy of the lone adatom in r²SCAN+rVV10 (unconfirmed_state) and the clean slab in r²SCAN+rVV10 (lower_energy_magnetic_state).", "The clean slab is magnetic in r²SCAN+rVV10, which may be an artefact, and the energies there include whatever of that magnetism the metal quenches."]}, "run_times": ["relaxations with a learned potential, and not DFT, 5 runs (70 atoms): 1 to 21 s each on one shared H100.", "search for a cluster's structures on the learned potential PET-MAD-S v1.6.0 (70 atoms): 464 s on 8 vCPUs (Intel Xeon).", "search for a cluster's structures on the learned potential PET-OMat-S v1.0.0 (70 atoms): 314 s on 8 vCPUs (AMD EPYC).", "PBEsol points of a first look at a cluster, in the DFT code, 11 runs (70 atoms): 78 to 237 s each on 8 vCPUs (AMD EPYC, Intel Xeon).", "PBEsol points of a first look at a cluster (first steps chosen on PET-MAD-S v1.6.0, corrected to them), in the DFT code, 6 runs (70 atoms): 98 to 274 s each on 8 vCPUs (AMD EPYC, Intel Xeon).", "PBEsol points of a first look at a cluster (first steps chosen on PET-OMat-S v1.0.0, corrected to them), in the DFT code, 4 runs (70 atoms): 103 to 321 s each on 8 vCPUs (AMD EPYC, Intel Xeon).", "PBEsol points that relax a cluster (first steps chosen on PET-MAD-S v1.6.0, corrected to them), in the DFT code, 3 runs (70 atoms): 40 to 127 s each on 8 vCPUs (AMD EPYC, Intel Xeon).", "PBEsol points that relax a cluster, with the search for lower states (first steps chosen on PET-OMat-S v1.0.0, corrected to them), in the DFT code, 2 runs (70 atoms): 185 to 298 s each on 16 vCPUs (AMD EPYC).", "PBEsol points that relax a cluster, with the search for lower states (first steps chosen on PET-MAD-S v1.6.0, corrected to them), in the DFT code (70 atoms): 194 s on 16 vCPUs (AMD EPYC).", "r²SCAN+rVV10 points that relax a cluster, with the search for lower states (first steps chosen on PET-OMat-S v1.0.0, corrected to them), in the DFT code, 2 runs (70 atoms): 1,069 to 1,286 s each on 16 vCPUs (AMD EPYC).", "RPBE points that relax a cluster, with the search for lower states (first steps chosen on PET-OMat-S v1.0.0, corrected to them), in the DFT code, 2 runs (70 atoms): 227 to 367 s each on 16 vCPUs (AMD EPYC, Intel Xeon).", "PBEsol single points of a cluster lifted off its slab, with the search for lower states, in the DFT code, 2 runs (6 atoms): 71 to 101 s each on 8 vCPUs (AMD EPYC)."]}